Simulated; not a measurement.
{"reaction": "Al(CH3)3 + H2O2 → Al(CH3)2(OOH) + CH4", "what": "Protolysis in the gas: the OOH of H2O2 takes the place of CH3 on Al, and that leaves with its H.", "about": "One reaction of two uncharged molecules in the gas. The first is a precursor for atomic layer or chemical vapour deposition, a fragment of one or the product of its earlier exchanges, and the other a co-reactant, etchant, by-product or radical that it may meet. Such reactions run where doses overlap, and are only analogues of those on a surface. The reaction was listed by rule, so the same pair may react faster in another way, and its molecules may never have been made. Each is taken as a monomer, though some, such as BH3 and many of Al's, dimerise. Formulas show which atoms are joined, and no multiple bonds.", "method": {"program": "PySCF 2.15.1, in Gaussian basis sets with density fitting. Elements beyond Kr have scalar-relativistic core potentials, and lighter ones no relativity.", "search": "The learned potential OrbMol-v2 searched each molecule's shapes, conformers and spins. It sought the path from random guesses with the bonds half made, and by drawing the free molecules together, and followed each saddle down on both sides. Isomers of one complex are taken to interconvert freely.", "structures": "The lowest few forms of each molecule and the lowest path's saddles were relaxed in ωB97X-D3(BJ), in def2-TZVP with def2-SVP on C and H. So were that path's intermediates, and the reactants' complex and the deepest one where the potential binds them by over 34 kJ/mol, in one whole spin. That functional also gave the harmonic vibrations (by finite differences), the dipoles, the Mayer bond orders and the Hirshfeld charges, whose free atoms are spherical, spin-restricted Hartree–Fock ones.", "energies": "Single points on those structures in def2-TZVPD, with no counterpoise correction. ωB97M-V is the main method, and each molecule has the spin that is lowest in it. Open shells are unrestricted, and so is a singlet saddle, pair's complex or molecule with a partly filled d shell, where ωB97X-D3(BJ) finds that lower. Those states were tested for stability only in that functional, from which the others start. The d⁰ molecules of Cr, Ru and Os were tested too, unless a doubt says otherwise, but are taken as open shells only where all four functionals prefer that by 8 kJ/mol or more, since exact exchange favours it. Other singlet molecules are restricted and untested. r²SCAN has no exact exchange, and usually puts barriers too low. Spin–orbit coupling is left out, but for the levels of free O, OH and halogen atoms, which are from separate first-order PBE0 runs in our DFT code.", "CCSD(T)": "On restricted Hartree–Fock orbitals with a frozen core, in def2-TZVPP, plus MP2's change on going to def2-QZVPP. It isn't extrapolated to a complete basis. Transition metals' outer s and p shells, and the d shells of Ga to Br and In to I, are correlated in these valence bases with no counterpoise correction, which overbinds their saddles and complexes (by up to 26 kJ/mol, or 39%, in a few tests in MP2).", "thermal_terms": "Ideal gases at 1 bar, of rigid rotors with unscaled harmonic vibrations, each in one conformer. The entropy of modes under about 100 cm⁻¹ is damped by Grimme's formula. All the methods share these terms.", "rates": "Transition-state theory from the free reactants over each saddle, with Eckart's tunnelling. That is in series with their meeting, as hard spheres 5 Å across, and with the products' parting, by detailed balance with such a meeting (or for a single product, with its falling apart at kT/h). They're forward rates, in the limit of high pressure, with any complex in a steady state. An error of 10 kJ/mol changes one eightfold at 300 °C. The shared entropies' error can be tenfold too, and isn't in the spread."}, "known_errors": ["Against measurements on small molecules, ωB97M-V missed three of our five marks. Its reaction enthalpies are off by 7 kJ/mol on average (8%) in 27 cases with no transition metal, which passed, and by 20 (24%) in 14 with one, which missed. Its 16 rates of abstraction are off threefold on average, which passed. Its 12 other rates are off twentyfold, and their changes between like cases by 106%, which missed. The worst are its only two of transition metals: Ti(NMe2)4 with NH3 is ten million times too slow, for no known reason, and Fe(CO)4 with H2, which changes spin, 20,000 times too fast. Its 20 activation energies are off by 7 kJ/mol (42%), which missed. In that order CCSD(T), which lacks that Ti case, is off by 6%, 16%, elevenfold, eightfold and 21%. Four more cases have no calculated rate. Nearly all the rates are of silanes and germanes, and none is of Mo, W, Ru, Rh or Ir, nor of an exchange between centres, a silylation, an addition to an oxo or a transfer of O.", "In 47 random cases with a rate, most of them small, a separate search from other random starts gave one over ten times higher in 1 (2%), by 300,000 times, and over ten times lower in 2.", "DFT refines only the potential's lowest saddle for a stage, unless that fails. "], "molecules": {"Al(CH3)3": {"spin": "singlet", "reacting_bonds": ["Al–C 1.96 Å, order 1.05"], "dipole_D": 0.01, "symmetry_number": 6}, "H2O2": {"spin": "singlet", "reacting_bonds": ["H–O 0.97 Å, order 0.98"], "dipole_D": 1.85, "symmetry_number": 2}, "Al(CH3)2(OOH)": {"spin": "singlet", "reacting_bonds": ["Al–O 1.80 Å, order 0.80; summed over that group's 2 donor atoms, 1.28"], "charges_e": ["Al +0.55"], "dipole_D": 1.83, "symmetry_number": 1}, "CH4": {"spin": "singlet", "reacting_bonds": ["H–C 1.10 Å, order 1.00"], "dipole_D": 0.0, "symmetry_number": 12}}, "reaction_enthalpy_at_298_K_kJ_mol": {"ωB97M-V": -156.8, "PW6B95-D3(BJ)": -160.9, "PBE0-D3(BJ)": -149.0, "r²SCAN-D4": -164.9, "CCSD(T)": -162.7, "range": "15.9 kJ/mol, 10% of their mean size", "signs": "agree"}, "of_which_zero_point_kJ_mol": 3.1, "reaction_entropy_at_298_K_J_mol_K": -28.8, "ωB97M-V_reaction_free_energy_at_1_bar_kJ_mol": {"100 °C": -146.4, "200 °C": -144.0, "300 °C": -141.5, "400 °C": -139.1}, "paths": [{"whole_spin": "singlet", "tries": 144, "path": "The lowest found. A lower one may exist.", "stages": [{"saddle_between": "the reactants' complex and the products' complex, by descents on the potential, whose saddle is like this one", "imaginary_mode_cm-1": "1097i", "enthalpy_over_the_free_reactants_at_298_K_kJ_mol": {"ωB97M-V": -9.9, "PW6B95-D3(BJ)": -8.8, "PBE0-D3(BJ)": -17.1, "r²SCAN-D4": -30.1, "CCSD(T)": -7.0, "range": "23.1 kJ/mol, 158% of their mean size", "signs": "agree"}, "of_which_zero_point_kJ_mol": -1.7, "entropy_at_298_K_J_mol_K": -158.2, "parting": ["Al–C 2.12 Å, order 0.69", "H–O 1.17 Å, order 0.51"], "forming": ["Al–O 1.96 Å, order 0.47; summed over that group's 2 donor atoms, 0.52", "H–C 1.50 Å, order 0.36"], "other_bonds_between_the_two": ["Al–H 1.83 Å, order 0.12"], "charge_on_the_first_reactants_atoms_e": -0.01, "structure_Å": "Al 0.00 0.00 0.00; C -0.88 1.93 -0.02; H -0.82 1.84 1.08; H -0.35 2.87 -0.25; H -1.95 2.05 -0.25; C 1.79 0.02 0.75; H 1.77 0.03 1.86; H 2.37 -0.87 0.45; H 2.37 0.91 0.43; C -1.36 -1.35 0.35; H -2.26 -1.21 -0.27; H -1.69 -1.33 1.41; H -0.98 -2.37 0.16; O 0.01 0.36 -1.93; H -0.41 1.24 -1.28; O 1.32 0.77 -2.36; H 1.18 0.81 -3.32"}], "lowest_complexes_found": [{"what": "the reactants' complex", "enthalpy_over_the_free_reactants_at_298_K_kJ_mol": {"ωB97M-V": -64.0, "PW6B95-D3(BJ)": -61.2, "PBE0-D3(BJ)": -63.0, "r²SCAN-D4": -68.9, "range": "7.7 kJ/mol, 12% of their mean size", "signs": "agree"}, "entropy_at_298_K_J_mol_K": -155.3, "parting": ["Al–C 1.99 Å, order 0.97", "H–O 0.98 Å, order 0.93"], "forming": ["Al–O 2.07 Å, order 0.39; summed over that group's 2 donor atoms, 0.43", "H–C 2.16 Å, order 0.06"], "charge_on_the_first_reactants_atoms_e": -0.21}]}], "rates": {"°C": [100, 200, 300, 400], "log10_rate_constant_cm3_per_molecule_and_s": {"ωB97M-V": [-13.3, -13.3, -13.3, -13.3], "PW6B95-D3(BJ)": [-13.4, -13.4, -13.4, -13.4], "PBE0-D3(BJ)": [-12.3, -12.5, -12.7, -12.7], "r²SCAN-D4": [-10.5, -11.1, -11.5, -11.7], "CCSD(T)": [-13.7, -13.7, -13.6, -13.5], "range": [3.2, 2.6, 2.1, 1.8]}, "ωB97M-V_log10_chance_per_collision": [-3.9, -4.0, -4.1, -4.1], "ωB97M-V_limited_at_300_°C_by": "a saddle", "ωB97M-V_tunnelling_factor_at_the_highest_saddle": [1.0, 1.0, 1.0, 1.0]}, "doubts": ["Some of these results are doubtful; see the notes after them."], "notes_on_the_results": {"doubts": ["Its highest saddle lies below the free reactants in electronic energy, where transition-state theory overstates the rate. No barrier was sought on the way into the complex before it."]}, "run_times": ["search over shapes, conformers and spins, with the learned potential OrbMol-v2, 4 runs (4 to 13 atoms): 9 to 26 s each on 4 vCPUs (AMD EPYC, Intel Xeon).", "ωB97X-D3(BJ) relaxations and vibrations, and single points in four functionals, in PySCF, 3 runs (4 to 13 atoms): 15 to 320 s each on 4 vCPUs (AMD EPYC).", "ωB97X-D3(BJ) relaxations and vibrations, and single points in four functionals, in PySCF (12 atoms): 241 s on 8 vCPUs (AMD EPYC).", "search for a reaction's path, with the learned potential OrbMol-v2, 2 runs (17 atoms): 241 to 369 s each on 16 vCPUs (Intel Xeon).", "ωB97X-D3(BJ) saddle search and vibrations, and single points in four functionals, in PySCF (17 atoms): 531 s on 8 vCPUs (Intel Xeon).", "ωB97X-D3(BJ) relaxation of a complex, its vibrations, and single points in four functionals, in PySCF (17 atoms): 552 s on 8 vCPUs (Intel Xeon).", "CCSD(T) in a triple-zeta basis, and MP2 in that and a quadruple-zeta one, in PySCF (17 atoms): 1,977 s on 16 vCPUs (AMD EPYC).", "CCSD(T) in a triple-zeta basis, and MP2 in that and a quadruple-zeta one, in PySCF, 2 runs (12 to 13 atoms): 398 to 641 s each on 8 vCPUs (AMD EPYC).", "CCSD(T) in a triple-zeta basis, and MP2 in that and a quadruple-zeta one, in PySCF, 2 runs (4 to 5 atoms): 7 to 10 s each on 4 vCPUs (AMD EPYC)."]}